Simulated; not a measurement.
{"title": "Ordered monolayers of R–Si(OH)₃ (R = ethyl) on α-quartz SiO₂(0001) with 9.7 geminal silanols per nm²", "method": "Plane-wave PAW DFT in VASP 6.6.1, at 0 K with no vibrations. rev-vdW-DF2 relaxed the structures, and r²SCAN+rVV10, optB88-vdW and BEEF-vdW are single points on those. The three vdW-DFs use VASP's recommended PAW datasets at 500 eV, and r²SCAN+rVV10 harder ones at 600 eV. The single points have real-space projectors, a dipole correction and on a metal a finer mesh of k-points than the relaxations. Smearing is Gaussian, of 0.15 eV on a metal and otherwise 0.03, and energies are extrapolated to none. At each density, rigid molecules with extended chains were packed from random starts, the learned potential PET-MAD-S with D3 relaxed and varied the best of those, and DFT relaxed the lowest few. The free molecule is the lowest of up to four conformers, with its chain extended.", "known_errors": "This kind of calculation missed our marks against measured monolayers, each of which was compared at its measured density, or else at the one with the lowest energy per molecule. For 33 layers the change of work function was off by 0.5 to 0.6 eV (69 to 87%, by the functional), mostly too negative, which is about as poor as guessing one value. Only 8 of those were measured from a clean face, and there rev-vdW-DF2 was off by 0.4 eV (56%). The tilts of 22 were off by 23° (109%), mostly too large. The thicknesses of 13 were off by 18%, and the densities of 18 by 19%, both mostly too small. The energies are unchecked. A second, harder search of 55 random layers found a packing over 0.1 eV lower for 3 of them, by up to 0.3 eV (16%). It moved their changes of work function, which depend strongly on the packing, by about 0.14 eV (12%) on average, and by up to 1.6 eV. Finer k-points moved 16 layers' energies by at most 0.02 eV (0.3% on average). The layer is a perfect crystal with at most three molecules in its cell, on a flat face. So small a cell can space the heads unevenly, which overstates a layer's crowding. A real layer has disordered chains, domains and pinholes, and may rebuild the face, as thiolates do on Cu, Ag and Au by binding adatoms. The search started from the stated form of the head, with acidic protons free to move, so another form may be lower. No barrier to forming the layer, or to its falling apart, was calculated. The energies leave out the entropy that a gas loses on binding, and any solvent, so they don't by themselves say which density forms. Its silanols aren't condensed with each other, as a real silane layer's partly are.", "face": {"name": "α-quartz SiO₂(0001) with 9.7 geminal silanols per nm²", "made": "The slab was cut from the bulk crystal, with five planes of Si. Its lowest layers are held at the bulk's places, and their cut bonds are capped with OH. Its top was annealed with the learned potential PET-MAD-S 1.6, and r²SCAN+rVV10 then chose among several forms. It keeps the lattice constants of r²SCAN+rVV10, and was relaxed again in each layer's own cell."}, "molecule": {"formula": "C₂H₈O₃Si", "smiles": "O[Si](O)(O)CC", "R": "ethyl"}, "equation": "O–H* + R–Si(OH)₃ → O–Si(OH)₂R* + H₂O", "notation": "* marks what is on the face, and a negative energy is downhill from the clean face and the gas. A tilt is from the face's normal, and the thickness runs from the clean face's highest atom to each molecule's highest, both other than H, and is averaged over the cell's molecules. The change of work function is that of the vacuum level over the face, against that under the slab. It leaves out band bending.", "layers": [{"molecules_per_nm²": 4.87, "area_per_molecule_Å²": 20.5, "molecules_in_the_cell": 1, "k_points": "4×4", "energy_of_the_equation_per_molecule_eV": {"rev-vdW-DF2": -0.53, "r²SCAN+rVV10": -0.63, "optB88-vdW": -0.72, "BEEF-vdW": -0.25}, "energy_per_area_in_rev-vdW-DF2_eV_per_nm²": -2.6, "change_of_work_function_eV": {"rev-vdW-DF2": -0.98, "r²SCAN+rVV10": -0.97, "optB88-vdW": -0.98, "BEEF-vdW": -0.97}, "thickness_Å": 4.5, "each_molecule's_bonds_to_the_face_Å": ["Si–O 1.67"], "packings_relaxed_with_the_potential": 80, "DFT's_other_packings_above_it_eV_per_molecule": [0.07, 0.08]}, {"molecules_per_nm²": 3.25, "area_per_molecule_Å²": 30.8, "molecules_in_the_cell": 2, "k_points": "2×4", "energy_of_the_equation_per_molecule_eV": {"rev-vdW-DF2": -0.58, "r²SCAN+rVV10": -0.66, "optB88-vdW": -0.74, "BEEF-vdW": -0.34}, "energy_per_area_in_rev-vdW-DF2_eV_per_nm²": -1.9, "change_of_work_function_eV": {"rev-vdW-DF2": -0.92, "r²SCAN+rVV10": -0.91, "optB88-vdW": -0.92, "BEEF-vdW": -0.91}, "thickness_Å": 4.5, "each_molecule's_bonds_to_the_face_Å": ["Si–O 1.67", "Si–O 1.65"], "packings_relaxed_with_the_potential": 80, "DFT's_other_packings_above_it_eV_per_molecule": [0.02, 0.03]}], "between_the_densities": {"molecules_per_nm²_with_the_lowest_energy_per_molecule": {"rev-vdW-DF2": 3.25, "r²SCAN+rVV10": 3.25, "optB88-vdW": 3.25, "BEEF-vdW": 3.25}, "one_density_is_within_0.05_eV_of_the_lowest_in_every_method": true, "energy_of_each_added_molecule_eV": {"from 3.25 to 4.87 per nm²": {"rev-vdW-DF2": -0.4, "r²SCAN+rVV10": -0.6, "optB88-vdW": -0.7, "BEEF-vdW": -0.1}}, "note": "An added molecule's energy is a small difference between two layers, which magnifies their errors several times."}, "structure_of_one_layer": {"molecules_per_nm²": 4.87, "cell_Å": [[-0.92, 4.78, 0.0], [-4.599, 1.593, 0.0], [0.0, 0.0, 36.0]], "atoms_Å": ["Si -0.49 2.56 2.10 held", "O -4.12 5.29 2.70 held", "O -0.87 1.54 3.29 held", "Si -2.13 0.74 3.89 held", "O -2.54 4.10 4.50", "O -2.84 1.56 5.11", "Si -2.89 3.07 5.71", "O -4.36 3.36 6.33", "O -1.81 3.26 6.92", "Si -5.09 4.16 7.55", "O -4.13 5.31 8.19", "O -0.83 1.50 8.75", "Si -2.05 0.62 9.34", "O -4.30 3.22 1.00 held", "H -4.60 2.30 1.01 held", "O -1.66 3.46 1.44 held", "H -2.56 3.19 1.19 held", "O -2.61 1.33 10.71", "O -2.35 3.93 9.72", "H -2.95 3.26 10.13", "Si -3.32 0.73 12.10", "O -4.89 1.25 12.14", "O -3.19 -0.89 11.91", "C -2.55 1.39 13.66", "C -3.32 0.98 14.92", "H -5.38 0.99 11.31", "H -3.82 -1.61 12.14", "H -1.51 1.02 13.73", "H -2.50 2.49 13.57", "H -3.37 -0.12 15.03", "H -2.85 1.38 15.83", "H -4.36 1.34 14.90"]}, "run_times": ["rev-vdW-DF2 relaxation of a molecule in VASP, with the learned potential PET-MAD-S choosing the steps, 2 runs (14 atoms): 258 to 2,237 s each on 32 vCPUs (AMD EPYC, Intel Xeon).", "single points of a molecule in VASP, in rev-vdW-DF2, optB88-vdW, BEEF-vdW (14 atoms): 453 s on 32 vCPUs (AMD EPYC).", "single points of a molecule in VASP, in r²SCAN+rVV10 (14 atoms): 274 s on 32 vCPUs (AMD EPYC).", "rev-vdW-DF2 relaxation of a molecule in VASP, with the learned potential PET-MAD-S choosing the steps (3 atoms): 206 s on 8 vCPUs (AMD EPYC).", "single points of a molecule in VASP, in rev-vdW-DF2, optB88-vdW, BEEF-vdW (3 atoms): 410 s on 8 vCPUs (AMD EPYC).", "single points of a molecule in VASP, in r²SCAN+rVV10 (3 atoms): 295 s on 8 vCPUs (AMD EPYC).", "search over packings with the learned potential PET-MAD-S and D3 (32 atoms): 200 s on 16 vCPUs (AMD EPYC).", "rev-vdW-DF2 relaxation in VASP, with the learned potential PET-MAD-S choosing the steps, 5 runs (21 to 32 atoms): 294 to 528 s each on 16 vCPUs (AMD EPYC, Intel Xeon).", "single points in VASP, in rev-vdW-DF2, optB88-vdW, BEEF-vdW, 2 runs (21 to 32 atoms): 399 to 408 s each on 16 vCPUs (AMD EPYC).", "single points in VASP, in r²SCAN+rVV10, 4 runs (21 to 85 atoms): 275 to 1,216 s each on 32 vCPUs (AMD EPYC).", "single points in VASP, in rev-vdW-DF2, with spin (32 atoms): 256 s on 16 vCPUs (AMD EPYC).", "search over packings with the learned potential PET-MAD-S and D3 (85 atoms): 489 s on 32 vCPUs (AMD EPYC).", "rev-vdW-DF2 relaxation in VASP, with the learned potential PET-MAD-S choosing the steps, 6 runs (63 to 85 atoms): 427 to 1,276 s each on 32 vCPUs (AMD EPYC, Intel Xeon).", "single points in VASP, in rev-vdW-DF2, optB88-vdW, BEEF-vdW, 2 runs (63 to 85 atoms): 726 to 848 s each on 32 vCPUs (AMD EPYC).", "single points in VASP, in rev-vdW-DF2, with spin (85 atoms): 447 s on 32 vCPUs (Intel Xeon)."]}